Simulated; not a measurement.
{"series": "Adsorption of ZnEt2 on hexagonal La₂O₃(0001)", "what_changes": "how the surface is ended", "about": "These values are gathered from the members' own records, and the series may have further members that aren't given here. A pair of members is compared in the methods that have both. The methods disagree on it if two put it in opposite orders, each by more than any stated margin, and it's otherwise too close to tell if one is within that margin. Signs are counted likewise. A percentage is null where the mean size is within the margin. Agreement between methods doesn't show that they're right.", "quantities": [{"quantity": "adsorption energy, in eV", "methods_and_checks": ["Plane-wave PAW DFT, with one adsorbate in a periodic slab's cell. A learned potential proposed the poses, r²SCAN+rVV10 relaxed the best, and the other functionals took its lowest structure, which they relaxed again on metals and left as it was elsewhere, so another form may be lower in them. Each value is for the lowest structure found in which the adsorbate stays whole, counted from the clean slab and the free adsorbate, and is negative for binding. A member that reacted in every start, or in effect in its lowest structure, is missing. Reactions weren't searched for and no barrier was calculated, so a member with no remark on a lower product may be only metastable too. Members can also differ in their cell, as each one's coverage shows, and unlike surfaces in their slab's thickness and in how fully they're ended."], "members": [{"member": "bare hexagonal La₂O₃(0001)", "note": "0.8 per nm²; Zn bonded to the surface's O at 2.07 Å; its class is unchecked against measurements", "r²SCAN+rVV10": -1.17, "rev-vdW-DF2": -0.81, "RPBE-D3": -0.73, "HSE06-D3": -1.35, "ωB97M-V": -1.15}, {"member": "fluorinated hexagonal La₂O₃(0001), with 15.0 F per nm²", "note": "0.8 per nm²; H bonded to the surface's La at 2.62 Å; counted from a metastable form of the clean slab; its class is unchecked against measurements", "r²SCAN+rVV10": -0.75, "rev-vdW-DF2": -0.5, "RPBE-D3": -0.49, "HSE06-D3": -0.81, "ωB97M-V": -0.75}, {"member": "hydroxylated hexagonal La₂O₃(0001), with 10.0 OH per nm²", "note": "0.8 per nm²; Zn bonded to the surface's O at 2.11 Å; counted from a metastable form of the clean slab; its class is unchecked against measurements", "r²SCAN+rVV10": -1.28, "rev-vdW-DF2": -0.84, "RPBE-D3": -0.89, "HSE06-D3": -1.36, "ωB97M-V": -1.26}], "agreement": {"margin": 0.05, "all methods": {"on_each_member's_sign": {"agree": 3, "disagree": 0}, "on_each_pair's_order": {"agree": 2, "disagree": 0, "too_close_to_tell": 1}}, "rev-vdW-DF2 against r²SCAN+rVV10": {"on_each_member's_sign": {"agree": 3, "disagree": 0}, "on_each_pair's_order": {"agree": 2, "disagree": 0, "too_close_to_tell": 1}, "mean_difference": 0.35, "mean_absolute_difference_as_percent_of_the_mean_size": 32.8, "mean_absolute_difference_in_changes_between_members_as_percent_of_their_mean_size": 35.8}, "RPBE-D3 against r²SCAN+rVV10": {"on_each_member's_sign": {"agree": 3, "disagree": 0}, "on_each_pair's_order": {"agree": 3, "disagree": 0}, "mean_difference": 0.363, "mean_absolute_difference_as_percent_of_the_mean_size": 34.1, "mean_absolute_difference_in_changes_between_members_as_percent_of_their_mean_size": 34.0}, "HSE06-D3 against r²SCAN+rVV10": {"on_each_member's_sign": {"agree": 3, "disagree": 0}, "on_each_pair's_order": {"agree": 2, "disagree": 0, "too_close_to_tell": 1}, "mean_difference": -0.107, "mean_absolute_difference_as_percent_of_the_mean_size": 10.0, "mean_absolute_difference_in_changes_between_members_as_percent_of_their_mean_size": 22.6}, "ωB97M-V against r²SCAN+rVV10": {"on_each_member's_sign": {"agree": 3, "disagree": 0}, "on_each_pair's_order": {"agree": 3, "disagree": 0}, "mean_difference": 0.0133, "mean_absolute_difference_as_percent_of_the_mean_size": 1.3, "mean_absolute_difference_in_changes_between_members_as_percent_of_their_mean_size": 3.8}}}]}